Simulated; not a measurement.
{"series": "In in place of Ru at the dislocations of Ru", "what_changes": "the dislocation", "about": "These values are gathered from the members' own records, and the series may have further members that aren't given here. A pair of members is compared in the methods that have both. The methods disagree on it if two put it in opposite orders, each by more than any stated margin, and it's otherwise too close to tell if one is within that margin. Signs are counted likewise. A percentage is null where the mean size is within the margin. Agreement between methods doesn't show that they're right.", "quantities": [{"quantity": "the binding energy at the best place found, in eV (positive for attraction)", "methods_and_checks": ["Plane-wave PAW DFT, on periodic arrays of dislocations 1 to 4 nm apart. PBEsol relaxed the structures, or RPBE those of Fe, Co and Ni, and the other methods are single points. This kind of calculation narrowly missed its check against measurements. r²SCAN gave 9 of 13 bindings within a factor of 1.5 (median error 18%), while H in Al, N in Fe, O in Ta and Ag in Al were 36 to 70% too weak. Differences between like cases had 13 of 16 signs right, but a median error of 53%, where 50% was allowed. That covers only the hosts Al, Fe, Ni, Cu, Ag, Ta and W."], "members": [{"member": "basal ⟨a⟩ edge dislocation"}, {"member": "prismatic ⟨a⟩ edge dislocation", "RPBE": 2.0}]}]}